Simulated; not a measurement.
{"formula": "Mg4P6ON12", "space_group": "I-43m", "property": "Bader charges", "method": {"name": "r²SCAN, with Bader's analysis of the density", "program": "our DFT code", "known_error": "In our tests on over 100 crystals, our DFT code's and VASP's mean charges of an element differed by 0.01 e in the median, and by about 0.3 e at most, in perchlorates, where our DFT code's match a calculation with all the electrons."}, "notes": ["A Bader charge is not an oxidation state: in a salt it's usually smaller, and in an alloy it also counts how the atoms share the space.", "Our own script averages the atoms' charges, and gives any maximum of the density on a bond between two like atoms of a non-metal or metalloid to those atoms.", "The remaining notes are on the crystal's structure and ground state.", "The gap in r²SCAN is typically 20 to 30% too narrow, by our tests."], "values": {"mean_charges_e": {"Mg": 1.74, "P": 3.65, "O": -1.74, "N": -2.26}, "mean_basin_volumes_Å3": {"Mg": 5.7, "P": 3.3, "O": 25.8, "N": 16.4}}, "structure": {"cell": {"a": 8.091}, "sites": [["Mg", "8c", 0.1487, 0.1487, 0.1487], ["P", "12d", 0.25, 0.5, 0], ["O", "2a", 0, 0, 0], ["N", "24g", 0.139, 0.139, 0.4056]], "relaxed_in": "r²SCAN", "starting_structure": "a guess, made by putting other elements into another crystal's structure, and relaxing or resizing it with learned potentials"}, "ground_state": {"method": "r²SCAN", "program": "our DFT code", "energy_above_hull_meV_per_atom": 0, "magnetic_order": "none"}, "run_times": {"this_property": ["Our DFT code, r²SCAN single point with Bader charges (23 atoms, 6×6×6 k-mesh): 52 s on 4 vCPUs (AMD EPYC)."]}}